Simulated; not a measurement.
{"series": "Pairs of Na on a site of Mg with a defect on a site of Mg in rock-salt MgO, at the charge -2", "what_changes": "the partner", "about": "These values are gathered from the members' own records, and the series may have further members that aren't given here. A pair of members is compared in the methods that have both. The methods disagree on it if two put it in opposite orders, each by more than any stated margin, and it's otherwise too close to tell if one is within that margin. Signs are counted likewise. A percentage is null where the mean size is within the margin. Agreement between methods doesn't show that they're right.", "quantities": [{"quantity": "the relaxation volume with the Fermi level tied to the valence band's edge, in Å³", "methods_and_checks": ["Plane-wave PAW DFT, from supercells' stresses, with each method on its own lattice. Against measurements, and as a share of their mean size, HSE06 missed the volumes of 12 dopants in Si, Ge, GaAs and diamond by 20% on average, the pressure shifts of 16 levels in Si, Ge, GaAs and InP by 19%, and the traceless dipoles of 6 defects in Si and diamond by 26%, with every clear sign right. Most of those levels' shifts are largely the band's own. No other host was checked, and so no oxide or nitride."], "members": [{"member": "Ga on a site of Mg", "note": "In the search this pair lay above its separated parts at every Fermi level, so it isn't bound, and would last only while they can't move.", "HSE06": 21.7, "DD-r²SCAN": 21.2, "r²SCAN": 21.0}, {"member": "Li on a site of Mg", "note": "In the search this pair lay above its separated parts at every Fermi level, so it isn't bound, and would last only while they can't move.", "HSE06": 7.6, "DD-r²SCAN": 7.3, "r²SCAN": 7.2, "HSEsol": 7.1}, {"member": "Na on a site of Mg", "note": "In the search this pair lay above its separated parts at every Fermi level, so it isn't bound, and would last only while they can't move.", "HSE06": 12.8, "DD-r²SCAN": 12.2, "r²SCAN": 12.2, "HSEsol": 12.1}], "agreement": {"margin": 0.7, "all methods": {"on_each_member's_sign": {"agree": 3, "disagree": 0}, "on_each_pair's_order": {"agree": 3, "disagree": 0}}, "DD-r²SCAN against HSE06": {"on_each_member's_sign": {"agree": 3, "disagree": 0}, "on_each_pair's_order": {"agree": 3, "disagree": 0}, "mean_difference": -0.467, "mean_absolute_difference_as_percent_of_the_mean_size": 3.3, "mean_absolute_difference_in_changes_between_members_as_percent_of_their_mean_size": 2.1}, "r²SCAN against HSE06": {"on_each_member's_sign": {"agree": 3, "disagree": 0}, "on_each_pair's_order": {"agree": 3, "disagree": 0}, "mean_difference": -0.567, "mean_absolute_difference_as_percent_of_the_mean_size": 4.0, "mean_absolute_difference_in_changes_between_members_as_percent_of_their_mean_size": 2.1}, "HSEsol against HSE06": {"on_each_member's_sign": {"agree": 2, "disagree": 0}, "on_each_pair's_order": {"agree": 1, "disagree": 0}, "mean_difference": -0.6, "mean_absolute_difference_as_percent_of_the_mean_size": 5.9, "mean_absolute_difference_in_changes_between_members_as_percent_of_their_mean_size": 3.8}}}]}